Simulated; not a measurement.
{"series": "Diffusion of the O vacancy, at charge +2, along grain boundaries of HfO2 (monoclinic)", "what_changes": "the boundary", "about": "These values are gathered from the members' own records, and the series may have further members that aren't given here. A pair of members is compared in the methods that have both. The methods disagree on it if two put it in opposite orders, each by more than any stated margin, and it's otherwise too close to tell if one is within that margin. Signs are counted likewise. A percentage is null where the mean size is within the margin. Agreement between methods doesn't show that they're right.", "quantities": [{"quantity": "migration barrier in the easiest direction, in eV", "methods_and_checks": ["r²SCAN forms and saddles in the DFT code, from a learned potential's search, with the other methods as single points on those structures, scaled to their own lattices. They're at 0 K, with one defect in a small periodic cell. Each migration barrier counts from the lowest state in its own cell, so a boundary that binds the mover can have a higher one than the crystal and still carry more. A migration barrier leaves out the cost of forming the defect. A charged cell has no correction for its images. No antisites were sought. DD-PBE0 is a dielectric-dependent hybrid, whose share of exact exchange, 0.22, is one over r²SCAN's electronic permittivity of the host. This sort missed its lab check, of migration barriers in oxides. The mean error of r²SCAN was 2.69 eV for 6 measured activation energies, none in HfO₂ (75% of their size, with all of ours too low). Differences between movers in one oxide were off by 2.33 eV, or 166% of their measured size. A measured one can include the cost of forming the defect, which a migration barrier doesn't."], "members": [{"member": "(100) twin boundary", "r²SCAN": 0.79, "HSE06": 0.83, "DD-PBE0": 0.82, "PBEsol": 0.77}, {"member": "(001) twin boundary", "r²SCAN": 1.22, "HSE06": 1.28, "DD-PBE0": 1.27, "PBEsol": 1.17}, {"member": "(110) twin boundary", "r²SCAN": 0.82, "HSE06": 0.83, "DD-PBE0": 0.83, "PBEsol": 0.74}, {"member": "(101) twin boundary", "r²SCAN": 0.85, "HSE06": 0.89, "DD-PBE0": 0.88, "PBEsol": 0.77}, {"member": "(011) twin boundary", "note": "For the O vacancy, at the boundary: the two grains differ in potential, which draws its charge to one side, and which a real boundary's space charge would partly screen.", "r²SCAN": 1.77, "HSE06": 1.87, "DD-PBE0": 1.84, "PBEsol": 1.73}, {"member": "(-101) twin boundary", "r²SCAN": 1.29, "HSE06": 1.28, "DD-PBE0": 1.27, "PBEsol": 1.28}, {"member": "(-111) twin boundary", "note": "For the O vacancy, at the boundary: the two grains differ in potential, which draws its charge to one side, and which a real boundary's space charge would partly screen.", "r²SCAN": 0.89, "HSE06": 0.91, "DD-PBE0": 0.9, "PBEsol": 0.83}, {"member": "(111) twin boundary", "note": "For the O vacancy, at the boundary: the two grains differ in potential, which draws its charge to one side, and which a real boundary's space charge would partly screen.", "r²SCAN": 1.92, "HSE06": 1.87, "DD-PBE0": 1.87, "PBEsol": 1.88}, {"member": "(120) twin boundary", "r²SCAN": 0.86, "HSE06": 0.85, "DD-PBE0": 0.84, "PBEsol": 0.82}, {"member": "(210) twin boundary", "note": "For the O vacancy, at the boundary: the two grains differ in potential, which draws its charge to one side, and which a real boundary's space charge would partly screen.", "r²SCAN": 1.02, "HSE06": 1.02, "DD-PBE0": 1.01, "PBEsol": 0.95}], "agreement": {"margin": 0.05, "all methods": {"on_each_member's_sign": {"agree": 10, "disagree": 0}, "on_each_pair's_order": {"agree": 35, "disagree": 0, "too_close_to_tell": 10}}, "HSE06 against r²SCAN": {"on_each_member's_sign": {"agree": 10, "disagree": 0}, "on_each_pair's_order": {"agree": 36, "disagree": 0, "too_close_to_tell": 9}, "mean_difference": 0.02, "mean_absolute_difference_as_percent_of_the_mean_size": 3.0, "mean_absolute_difference_in_changes_between_members_as_percent_of_their_mean_size": 11.0}, "DD-PBE0 against r²SCAN": {"on_each_member's_sign": {"agree": 10, "disagree": 0}, "on_each_pair's_order": {"agree": 36, "disagree": 0, "too_close_to_tell": 9}, "mean_difference": 0.01, "mean_absolute_difference_as_percent_of_the_mean_size": 2.6, "mean_absolute_difference_in_changes_between_members_as_percent_of_their_mean_size": 9.6}, "PBEsol against r²SCAN": {"on_each_member's_sign": {"agree": 10, "disagree": 0}, "on_each_pair's_order": {"agree": 37, "disagree": 0, "too_close_to_tell": 8}, "mean_difference": -0.049, "mean_absolute_difference_as_percent_of_the_mean_size": 4.3, "mean_absolute_difference_in_changes_between_members_as_percent_of_their_mean_size": 6.3}}}, {"quantity": "migration barrier in the easiest direction less the perfect crystal's, in eV", "methods_and_checks": ["r²SCAN forms and saddles in the DFT code, from a learned potential's search, with the other methods as single points on those structures, scaled to their own lattices. They're at 0 K, with one defect in a small periodic cell. Each migration barrier counts from the lowest state in its own cell, so a boundary that binds the mover can have a higher one than the crystal and still carry more. A migration barrier leaves out the cost of forming the defect. A charged cell has no correction for its images. No antisites were sought. DD-PBE0 is a dielectric-dependent hybrid, whose share of exact exchange, 0.22, is one over r²SCAN's electronic permittivity of the host. This sort missed its lab check, of migration barriers in oxides. The mean error of r²SCAN was 2.69 eV for 6 measured activation energies, none in HfO₂ (75% of their size, with all of ours too low). Differences between movers in one oxide were off by 2.33 eV, or 166% of their measured size. A measured one can include the cost of forming the defect, which a migration barrier doesn't."], "members": [{"member": "(100) twin boundary", "r²SCAN": -0.02, "HSE06": -0.01, "DD-PBE0": -0.01, "PBEsol": 0.0}, {"member": "(001) twin boundary", "r²SCAN": 0.42, "HSE06": 0.44, "DD-PBE0": 0.43, "PBEsol": 0.39}, {"member": "(110) twin boundary", "r²SCAN": 0.01, "HSE06": -0.01, "DD-PBE0": 0.0, "PBEsol": -0.03}, {"member": "(101) twin boundary", "r²SCAN": 0.04, "HSE06": 0.05, "DD-PBE0": 0.04, "PBEsol": -0.01}, {"member": "(011) twin boundary", "note": "For the O vacancy, at the boundary: the two grains differ in potential, which draws its charge to one side, and which a real boundary's space charge would partly screen.", "r²SCAN": 0.96, "HSE06": 1.03, "DD-PBE0": 1.01, "PBEsol": 0.96}, {"member": "(-101) twin boundary", "r²SCAN": 0.48, "HSE06": 0.44, "DD-PBE0": 0.44, "PBEsol": 0.51}, {"member": "(-111) twin boundary", "note": "For the O vacancy, at the boundary: the two grains differ in potential, which draws its charge to one side, and which a real boundary's space charge would partly screen.", "r²SCAN": 0.08, "HSE06": 0.07, "DD-PBE0": 0.07, "PBEsol": 0.06}, {"member": "(111) twin boundary", "note": "For the O vacancy, at the boundary: the two grains differ in potential, which draws its charge to one side, and which a real boundary's space charge would partly screen.", "r²SCAN": 1.12, "HSE06": 1.03, "DD-PBE0": 1.03, "PBEsol": 1.11}, {"member": "(120) twin boundary", "r²SCAN": 0.05, "HSE06": 0.01, "DD-PBE0": 0.01, "PBEsol": 0.05}, {"member": "(210) twin boundary", "note": "For the O vacancy, at the boundary: the two grains differ in potential, which draws its charge to one side, and which a real boundary's space charge would partly screen.", "r²SCAN": 0.21, "HSE06": 0.18, "DD-PBE0": 0.18, "PBEsol": 0.18}], "agreement": {"margin": 0.05, "all methods": {"on_each_member's_sign": {"agree": 6, "disagree": 0, "too_close_to_tell": 4}, "on_each_pair's_order": {"agree": 35, "disagree": 0, "too_close_to_tell": 10}}, "HSE06 against r²SCAN": {"on_each_member's_sign": {"agree": 6, "disagree": 0, "too_close_to_tell": 4}, "on_each_pair's_order": {"agree": 36, "disagree": 0, "too_close_to_tell": 9}, "mean_difference": -0.012, "mean_absolute_difference_as_percent_of_the_mean_size": 10.0, "mean_absolute_difference_in_changes_between_members_as_percent_of_their_mean_size": 11.0}, "DD-PBE0 against r²SCAN": {"on_each_member's_sign": {"agree": 6, "disagree": 0, "too_close_to_tell": 4}, "on_each_pair's_order": {"agree": 35, "disagree": 0, "too_close_to_tell": 10}, "mean_difference": -0.015, "mean_absolute_difference_as_percent_of_the_mean_size": 8.6, "mean_absolute_difference_in_changes_between_members_as_percent_of_their_mean_size": 9.6}, "PBEsol against r²SCAN": {"on_each_member's_sign": {"agree": 6, "disagree": 0, "too_close_to_tell": 4}, "on_each_pair's_order": {"agree": 37, "disagree": 0, "too_close_to_tell": 8}, "mean_difference": -0.013, "mean_absolute_difference_as_percent_of_the_mean_size": 6.8, "mean_absolute_difference_in_changes_between_members_as_percent_of_their_mean_size": 6.8}}}]}